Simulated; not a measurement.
{"material": "amorphous Ge₃₀Si₁₅Se₄₉.₅S₅.₅", "family": "chalcogenide glasses", "design": {"Ge": 30, "As": 0, "Sb": 0, "Si": 15, "Ga": 0, "chalcogens": {"Se": 90, "S": 10}}, "nominal_atomic_percent": {"Ge": 30, "Si": 15, "Se": 49.5, "S": 5.5}, "method": "One small cell of this glass, which a learned potential quenched from the melt. r²SCAN-D3 in the DFT code relaxed the atoms without spin, in a cell whose volume the potential had set, and HSE06 was run on the result. A gap lies between a cell's highest filled and lowest empty levels at Γ. The gap without tail states leaves about four orbitals per hundred atoms out of each band. The formation energy is from the elements' crystals, with no correction. The quench is many orders of magnitude faster than any real melt's, and the glass has no hydrogen or pores, so a deposited film may be denser or lighter. This composition may crystallise or unmix when it is really melted. In tests r²SCAN-D3 lowered the potential's resting cells by 20 to 75 meV/atom, so the potential's structures are approximate.", "check_against_measurements": "None of these values has been checked against measurements.", "atoms_in_the_cell": {"Ge": 24, "S": 5, "Se": 40, "Si": 12}, "shows_crystalline_order": false, "formation_energy_ev_per_atom": -0.232, "r2scan_gap_ev": 1.036, "r2scan_gap_without_tail_states_ev": 1.878, "hse06_gap_ev": 1.416, "hse06_gap_without_tail_states_ev": 2.282, "relaxation": {"converged": true, "steps": 22, "energy_change_ev": -4.524, "largest_force_left_ev_per_angstrom": 0.058}, "structure_from_the_learned_potential": {"cubic_cell_side_angstrom": 13.219, "positions_angstrom": {"Ge": [[2.076, 6.512, 9.364], [3.339, 7.18, 0.301], [2.893, 2.82, 4.53], [3.972, 9.672, 5.463], [12.162, 10.485, 7.85], [7.185, 0.64, 12.911], [7.404, 7.277, 9.837], [2.781, 8.983, 10.201], [8.64, 1.001, 10.851], [6.495, 7.15, 0.68], [7.543, 9.561, 3.121], [13.098, 10.959, 2.854], [9.547, 11.123, 2.813], [9.452, 3.383, 12.147], [7.78, 8.828, 6.506], [1.249, 12.365, 6.26], [6.285, 3.834, 0.509], [0.106, 0.005, 4.092], [10.432, 8.621, 8.283], [5.435, 3.245, 10.392], [12.753, 4.888, 13.171], [5.832, 11.61, 0.201], [3.599, 5.127, 10.802], [5.035, 11.912, 7.623]], "S": [[0.769, 3.628, 5.742], [7.467, 0.231, 9.024], [7.98, 8.161, 12.032], [6.884, 3.387, 7.546], [1.523, 8.511, 12.461]], "Se": [[9.292, 11.247, 0.387], [3.184, 11.886, 13.059], [12.285, 4.657, 2.613], [12.975, 11.595, 0.332], [6.544, 10.422, 5.215], [3.566, 12.22, 5.505], [4.361, 9.56, 7.931], [10.189, 2.585, 8.623], [10.547, 12.753, 10.78], [0.413, 10.901, 9.764], [0.507, 10.08, 6.05], [8.351, 2.408, 1.011], [11.504, 8.765, 11.704], [13.111, 5.735, 8.641], [2.64, 4.849, 12.964], [9.39, 4.738, 5.28], [8.202, 7.173, 2.85], [11.275, 1.142, 3.428], [1.523, 1.47, 2.667], [10.181, 5.636, 0.14], [1.904, 9.653, 2.617], [10.002, 8.406, 5.875], [11.127, 12.543, 7.069], [3.206, 6.057, 7.273], [7.236, 4.59, 11.466], [5.702, 9.438, 1.543], [4.607, 7.4, 11.287], [5.081, 1.89, 12.548], [12.329, 2.413, 13.125], [3.449, 13.013, 9.552], [0.333, 6.973, 5.071], [6.212, 4.054, 4.009], [8.18, 9.629, 8.755], [8.401, 1.102, 5.582], [2.833, 4.856, 3.176], [6.076, 10.937, 11.096], [6.452, 6.864, 6.365], [11.301, 9.143, 2.475], [0.247, 1.404, 9.276], [9.818, 6.336, 9.6]], "Si": [[7.696, 3.256, 5.556], [11.341, 0.614, 8.941], [12.661, 2.405, 2.151], [7.526, 5.85, 4.599], [1.301, 12.703, 8.688], [1.066, 5.588, 6.724], [8.204, 1.737, 7.775], [0.789, 5.017, 4.049], [11.215, 10.045, 0.361], [9.851, 7.207, 11.74], [1.663, 10.238, 0.466], [3.831, 11.132, 10.937]]}}, "structure_relaxed_by_dft": {"cubic_cell_side_angstrom": 13.219, "positions_angstrom": {"Ge": [[1.828, 6.244, 9.959], [3.28, 7.361, 0.502], [2.882, 3.314, 4.986], [4.099, 9.925, 5.436], [12.187, 10.572, 7.557], [7.43, 0.123, 13.106], [7.286, 7.395, 9.485], [2.611, 9.461, 9.603], [8.615, 0.887, 11.029], [6.699, 6.417, 12.937], [7.521, 9.33, 2.868], [12.992, 10.83, 3.06], [9.764, 10.602, 2.725], [9.525, 3.23, 11.885], [7.866, 8.83, 6.305], [1.358, 12.741, 6.057], [6.566, 3.484, 0.632], [0.549, 0.126, 3.717], [10.678, 8.3, 7.997], [5.195, 2.793, 10.798], [0.126, 5.045, 13.06], [5.392, 11.761, 0.716], [3.369, 4.662, 11.342], [5.204, 12.365, 7.442]], "S": [[0.483, 3.729, 5.746], [7.506, 0.072, 9.153], [7.868, 8.15, 11.705], [6.814, 3.27, 7.724], [1.694, 8.655, 12.372]], "Se": [[9.212, 10.904, 0.267], [2.554, 12.297, 12.656], [12.502, 5.012, 2.539], [12.683, 11.411, 0.238], [6.708, 10.472, 5.006], [3.716, 12.513, 5.325], [4.597, 9.956, 7.91], [10.155, 2.605, 8.461], [10.729, 12.875, 10.774], [0.537, 11.098, 9.495], [0.745, 10.392, 5.837], [8.688, 2.157, 0.926], [11.434, 8.61, 11.338], [12.831, 5.249, 9.07], [2.575, 4.79, 0.473], [9.25, 4.645, 5.366], [7.896, 6.915, 2.819], [11.715, 1.438, 3.526], [1.94, 2.038, 2.814], [9.979, 5.717, 0.046], [2.04, 9.99, 2.469], [10.001, 8.335, 5.519], [11.475, 12.833, 6.939], [2.962, 5.61, 7.761], [7.165, 4.316, 11.367], [5.666, 9.356, 1.444], [4.575, 6.878, 11.549], [5.213, 1.551, 12.973], [12.719, 2.603, 13.212], [3.576, 0.086, 9.317], [13.166, 7.018, 5.744], [6.041, 3.973, 4.224], [8.442, 9.573, 8.484], [8.176, 0.984, 5.657], [2.856, 5.547, 3.909], [5.786, 11.102, 11.495], [6.328, 6.981, 6.326], [11.144, 8.55, 2.057], [0.334, 1.632, 9.267], [9.438, 6.086, 9.472]], "Si": [[7.556, 3.158, 5.714], [11.424, 0.762, 8.928], [12.994, 2.735, 2.209], [7.413, 5.817, 4.684], [1.411, 13.005, 8.507], [0.803, 5.398, 7.214], [8.156, 1.599, 7.89], [0.668, 5.405, 4.344], [11.109, 9.707, 0.113], [9.739, 7.049, 11.532], [1.537, 10.403, 0.304], [3.649, 11.382, 10.847]]}}, "run_times": ["a learned potential's quench at 0.5 K/ps in LAMMPS, 4 melts to a run, 4 runs (400 atoms): 7,308 to 13,589 s each on 4 vCPUs (AMD EPYC).", "a learned potential's quench of 6 small cells in LAMMPS (79 atoms): 522 s on 4 vCPUs (AMD EPYC).", "r²SCAN-D3 relaxation, 6 runs (79 to 81 atoms): 134 to 366 s each on 16 vCPUs (AMD EPYC, Intel Xeon).", "r²SCAN-D3 single point, 6 runs (79 to 81 atoms): 14 to 17 s each on 16 vCPUs (AMD EPYC, Intel Xeon).", "HSE06 single point, 6 runs (79 to 81 atoms): 28 to 45 s each on 16 vCPUs (AMD EPYC, Intel Xeon)."]}